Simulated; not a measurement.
{"subject": "Diffusion of Cl in place of Si, with one Si vacancy, along the coincidence interface of Si-terminated NiSi2(111) with Ti-terminated TiN(111)", "series": ["Vacancies, alone or with a guest, diffusing along the coincidence interface of Si-terminated NiSi2(111) with Ti-terminated TiN(111), in which the moving element changes", "Diffusion of Cl in place of Si, with one Si vacancy, along interfaces of NiSi2 (fluorite), in which the liner or cap changes"], "method": "Plane-wave PAW r²SCAN, at a cutoff of 510 eV, with no spin–orbit coupling, zero-point energy, tunnelling or entropy. The periodic cell has 189 sites and one defect, 10.1 Å from its images. Its size is fixed, as are the atoms at its second interface, 16.0 Å away through the NiSi2 and 9.5 Å on the other side. The perfect crystal's cell has 96 sites, and meshes that are about as dense. A learned potential proposed the defect's forms and the hops between them, some of several atoms at once, from 4.5 Å into the NiSi2, where heights are negative, to 1.0 Å beyond the interface. The guest wasn't tried on the sites of the TiN or inside that, where it may lie lower. An optimiser of ours then relaxed on r²SCAN's forces the forms that might be lowest, and the forms and saddles of the lowest routes, aiming at 0.03 eV/Å, on 4 k-points and with a Gaussian smearing of 0.25 eV. Those runs had no spin. It passed by those of the host's hops that the potential, corrected by the case's DFT results, put about 0.3 eV or more under their route's top. Hops in which atoms pass from site to site in a ring round the cell, or that take an antisite about half its width from the rest of the defect, were left out. Each relaxed hop was traced from end to end, in steps that move no atom by more than about 1 Å, so a short one may have no points but its ends and its top. No frequencies were calculated. Each energy is a single point on 27 k-points, with a search for lower electronic states, extrapolated from a smearing of 0.15 eV. There the program solves a few k-points and interpolates to the rest, and the search's trials take a coarser mesh. The other methods are such single points on r²SCAN's deciding structures, on 27 k-points, scaled to their own volume of NiSi2: PBEsol (480 eV, lengths × 1.0007) and RPBE (480 eV, lengths × 1.0174). Lengths, charges and moments are r²SCAN's. A route is a chain of hops that carries Cl on without end, at least partly along the named direction, and its migration barrier is its highest point over that defect's lowest form. A guest and its vacancy or extra atom travel together, within about half the cell's width, so routes on which they part are left out. Of the host's atoms only Si was sent from site to site, so forms and routes with antisites weren't sought, though any that turned up count. They could raise or lower the barrier. Each migration barrier counts from the lowest state in its own cell, so where the interface binds the mover it can have a higher one than the crystal and still carry more.", "known_errors": "In random cases without a gap, a second search, twice as hard and on another potential, changed the easiest direction's value by 0.03 eV on average (2% of the mean value), and by over 0.1 eV in 4 of 32, and the other direction's by 0.02 eV on average (1% of the mean value), and by over 0.1 eV in 3 of 32. In tests, mostly of metals' grain boundaries, a new search in a cell of about twice the area changed the easiest direction's value by 0.15 eV on average (8% of the mean value), and by over 0.1 eV in 7 of 12, and the other direction's by 0.13 eV on average (6% of the mean value), and by over 0.1 eV in 3 of 11. One ordered boundary or interface at 0 K isn't a real one, which is more disordered and has many routes. ", "lab_check": "This sort missed its lab check, of activation energies along wires' interfaces. Differences between liners or caps were off by 0.39 eV, or 128% of their measured size. Real liners and caps are often amorphous, and ours are crystals.", "clean_interface": {"method": "r²SCAN", "surface_cells_of_wire_and_partner": [7, 12], "angle_between_their_shortest_lattice_vectors_deg": 10.9, "wire_strain_percent": 0, "partner_principal_strains_percent": [-2.8, -2.8], "wire_thickness_A": 16.0, "partner_thickness_A": 9.5, "wire_atoms_in_a_full_layer": 21, "wire_atoms_added_at_the_interface": 0, "wires_outer_layers": [{"atoms": 21, "spacing_from_the_partners_first_layer_A": 2.79}], "pairs_across_the_interface": {"Ni-N": {"shortest_A": 3.99}, "Ni-Ti": {"shortest_A": 2.99, "within_3.41_A": {"pairs_per_nm2": 13.7, "mean_A": 3.09}}, "Si-N": {"shortest_A": 3.36}, "Si-Ti": {"shortest_A": 2.43, "within_3.25_A": {"pairs_per_nm2": 27.3, "mean_A": 2.75}}}, "a_layer_of_the_wire": "It has 3 planes, over which its values are means. The outermost plane is 2.09 Å from the partner's first layer.", "work_of_separation_J_m2": 3.46, "work_of_adhesion_against_a_perfect_face_J_m2": 3.46, "work_of_parting_one_layer_within_the_wire_J_m2": 2.17, "found_by": "learned potentials' searches over translations and the number of the wire's formula units, with the lowest forms relaxed in r²SCAN. The orientation and termination were chosen, and the interface was kept sharp."}, "in_the_perfect_crystal": [{"defect": "Cl in place of Si, with one Si vacancy", "searched": {"PET-MAD": {"starts": 109, "forms": 14, "paths": 148}, "r²SCAN": {"forms": 3, "paths": 3, "further_tops_looked_at": 4}}, "forms": [{"form": "A", "Cl": {"neighbours_A": {"Ni": [2.17, 2.17]}, "next_atom_beyond_those_A": 2.88, "Voronoi_volume_A3": 18.4, "from_the_nearest_Si_site_A": 1.33, "Bader_charge_e": -0.6}, "emptiest_Si_site_before_it_was_emptied": {"neighbours_A": {"Ni": [2.33, 2.33, 2.33, 2.33], "Si": [2.69, 2.69, 2.69, 2.69, 2.69, 2.69]}, "next_atom_beyond_those_A": 3.81, "Voronoi_volume_A3": 14.0}, "nearest_atom_to_that_site_now_A": 1.42, "Cl_to_that_A": 1.42, "over_the_lowest_form_eV": {"r²SCAN": 0.0}}, {"form": "B", "Cl": {"neighbours_A": {"Si": [2.16], "Ni": [2.2, 2.25]}, "next_atom_beyond_those_A": 2.79, "Voronoi_volume_A3": 16.4, "from_the_nearest_Si_site_A": 1.03, "Bader_charge_e": -0.75}, "emptiest_Si_site_before_it_was_emptied": {"neighbours_A": {"Ni": [2.33, 2.33, 2.33, 2.33], "Si": [2.69, 2.69, 2.69, 2.69, 2.69, 2.69]}, "next_atom_beyond_those_A": 3.81, "Voronoi_volume_A3": 14.0}, "nearest_atom_to_that_site_now_A": 2.16, "Cl_to_that_A": 3.05, "over_the_lowest_form_eV": {"r²SCAN": 1.45}}], "main_hops": [{"hop": 1, "between_forms": ["B", "B"], "atoms_that_move_A": [["Cl", 1.16]], "Cl_at_the_top": {"neighbours_A": {"Ni": [2.22, 2.23], "Si": [2.25]}, "next_atom_beyond_those_A": 2.69, "Voronoi_volume_A3": 16.0, "Bader_charge_e": -0.73}, "top_over_its_two_ends_eV": {"r²SCAN": [0.04, 0.04]}, "top_over_the_lowest_form_eV": {"r²SCAN": 1.49}}, {"hop": 2, "between_forms": ["A", "B"], "atoms_that_move_A": [["Si", 2.17]], "Si_at_the_top": {"neighbours_A": {"Ni": [2.15, 2.21], "Cl": [2.28]}, "next_atom_beyond_those_A": 2.75, "Voronoi_volume_A3": 15.7, "Bader_charge_e": 0.81}, "top_over_its_two_ends_eV": {"r²SCAN": [1.8, 0.35]}, "top_over_the_lowest_form_eV": {"r²SCAN": 1.8}}], "lowest_route_in_any_direction": {"hops_in_a_repeat": 14, "repeat_A": 5.39, "highest_hop": 2, "migration_barrier_eV": {"r²SCAN": 1.8, "PBEsol": 1.6, "RPBE": 1.55}}}], "at_the_interface": [{"defect": "Cl in place of Si, with one Si vacancy", "searched": {"PET-MAD": {"starts": 513, "forms": 272, "paths": 576}, "r²SCAN": {"forms": 45, "paths": 28, "further_tops_looked_at": 30}}, "forms": [{"form": "A", "Cl": {"height_A": -3.42, "neighbours_A": {"Ni": [2.35, 2.42, 2.5]}, "next_atom_beyond_those_A": 2.83, "Voronoi_volume_A3": 19.4, "from_the_nearest_Si_site_A": 0.95, "Bader_charge_e": -0.55}, "emptiest_Si_site_before_it_was_emptied": {"height_A": -2.66, "neighbours_A": {"Ni": [2.26, 2.32, 2.32, 2.42], "Si": [2.48, 2.59, 2.67, 2.74, 2.74, 2.74]}, "next_atom_beyond_those_A": 3.74, "Voronoi_volume_A3": 13.6}, "nearest_atom_to_that_site_now_A": 1.69, "Cl_to_that_A": 2.19, "host_atoms_well_off_their_sites": 1, "over_the_lowest_form_eV": {"r²SCAN": 0.0}}, {"form": "B", "Cl": {"height_A": -0.56, "neighbours_A": {"Ni": [2.21], "Ti": [2.31, 2.35, 2.4]}, "next_atom_beyond_those_A": 2.85, "Voronoi_volume_A3": 15.5, "from_the_nearest_Si_site_A": 0.85, "Bader_charge_e": -0.84}, "emptiest_Si_site_before_it_was_emptied": {"height_A": -2.66, "neighbours_A": {"Ni": [2.26, 2.32, 2.32, 2.42], "Si": [2.48, 2.59, 2.67, 2.74, 2.74, 2.74]}, "next_atom_beyond_those_A": 3.74, "Voronoi_volume_A3": 13.6}, "nearest_atom_to_that_site_now_A": 2.04, "Cl_to_that_A": 4.56, "host_atoms_well_off_their_sites": 1, "over_the_lowest_form_eV": {"r²SCAN": 0.99}}, {"form": "C", "Cl": {"height_A": -0.52, "neighbours_A": {"Ni": [2.23, 2.67], "Ti": [2.28, 2.31, 2.49], "Si": [2.7]}, "next_atom_beyond_those_A": 2.97, "Voronoi_volume_A3": 14.8, "from_the_nearest_Si_site_A": 0.79, "Bader_charge_e": -0.87}, "emptiest_Si_site_before_it_was_emptied": {"height_A": -4.26, "neighbours_A": {"Ni": [2.23, 2.32, 2.33, 2.35], "Si": [2.61, 2.65, 2.65, 2.74, 2.74, 2.79]}, "next_atom_beyond_those_A": 3.72, "Voronoi_volume_A3": 13.8}, "nearest_atom_to_that_site_now_A": 2.36, "Cl_to_that_A": 4.14, "over_the_lowest_form_eV": {"r²SCAN": 1.31}}, {"form": "D", "Cl": {"height_A": -0.97, "neighbours_A": {"Ni": [2.22, 2.29], "Ti": [2.43, 2.49]}, "next_atom_beyond_those_A": 2.89, "Voronoi_volume_A3": 16.4, "from_the_nearest_Si_site_A": 1.49, "Bader_charge_e": -0.74}, "emptiest_Si_site_before_it_was_emptied": {"height_A": -2.56, "neighbours_A": {"Ni": [2.3, 2.32, 2.36, 2.36], "Si": [2.6, 2.64, 2.66, 2.71, 2.74, 2.79]}, "next_atom_beyond_those_A": 3.6, "Voronoi_volume_A3": 13.8}, "nearest_atom_to_that_site_now_A": 2.23, "Cl_to_that_A": 4.94, "host_atoms_well_off_their_sites": 1, "over_the_lowest_form_eV": {"r²SCAN": 2.1}}, {"form": "E", "Cl": {"height_A": -2.64, "neighbours_A": {"Si": [2.11], "Ni": [2.24]}, "next_atom_beyond_those_A": 2.8, "Voronoi_volume_A3": 18.6, "from_the_nearest_Si_site_A": 1.39, "Bader_charge_e": -0.77}, "emptiest_Si_site_before_it_was_emptied": {"height_A": -2.56, "neighbours_A": {"Ni": [2.3, 2.32, 2.36, 2.36], "Si": [2.6, 2.64, 2.66, 2.71, 2.74, 2.79]}, "next_atom_beyond_those_A": 3.6, "Voronoi_volume_A3": 13.8}, "nearest_atom_to_that_site_now_A": 2.14, "Cl_to_that_A": 5.12, "host_atoms_well_off_their_sites": 1, "over_the_lowest_form_eV": {"r²SCAN": 2.28}}], "main_hops": [{"hop": 1, "between_forms": ["E", "D"], "atoms_that_move_A": [["Cl", 1.85], ["Si", 1.26]], "Cl_at_the_top": {"height_A": -2.33, "neighbours_A": {"Ni": [2.29, 2.44, 2.44, 2.73], "Si": [2.63, 2.93, 2.95]}, "next_atom_beyond_those_A": 3.01, "Voronoi_volume_A3": 16.9, "Bader_charge_e": -0.57}, "top_over_its_two_ends_eV": {"r²SCAN": [0.35, 0.53]}, "top_over_the_lowest_form_eV": {"r²SCAN": 2.64}}, {"hop": 2, "between_forms": ["one that isn't listed", "B"], "atoms_that_move_A": [["Si", 2.22], ["Ni", 0.93]], "Si_at_the_top": {"height_A": -1.8, "neighbours_A": {"Ni": [2.15, 2.29, 2.47], "Si": [2.33, 2.51]}, "next_atom_beyond_those_A": 2.96, "Voronoi_volume_A3": 15.8, "Bader_charge_e": 0.28}, "top_over_the_lowest_form_eV": {"r²SCAN": 2.66}}, {"hop": 3, "between_forms": ["one that isn't listed", "one that isn't listed"], "atoms_that_move_A": [["Si", 2.02], ["Ni", 1.16], ["Si", 1.11], ["Si", 0.9]], "Si_at_the_top": {"height_A": -3.2, "neighbours_A": {"Ni": [2.19, 2.22]}, "next_atom_beyond_those_A": 2.67, "Voronoi_volume_A3": 18.2, "Bader_charge_e": 0.46}, "top_over_the_lowest_form_eV": {"r²SCAN": 2.67}}, {"hop": 4, "between_forms": ["C", "B"], "atoms_that_move_A": [["Si", 2.53], ["Ni", 0.84]], "Si_at_the_top": {"height_A": -3.41, "neighbours_A": {"Ni": [2.1, 2.14]}, "next_atom_beyond_those_A": 2.58, "Voronoi_volume_A3": 17.0, "Bader_charge_e": 0.74}, "top_over_its_two_ends_eV": {"r²SCAN": [1.38, 1.7]}, "top_over_the_lowest_form_eV": {"r²SCAN": 2.7}}], "lowest_route_along_[-101]": {"highest_hop": 4, "migration_barrier_eV": {"r²SCAN": 2.7, "PBEsol": 2.3, "RPBE": 2.45}}, "lowest_route_along_[1-21]": {"highest_hop": 4, "migration_barrier_eV": {"r²SCAN": 2.7, "PBEsol": 2.3, "RPBE": 2.45}}}], "result": {"in the perfect crystal": {"migration_barrier_eV": {"r²SCAN": 1.8, "PBEsol": 1.6, "RPBE": 1.55}}, "along [-101]": {"migration_barrier_eV": {"r²SCAN": 2.7, "PBEsol": 2.3, "RPBE": 2.45}}, "along [1-21]": {"migration_barrier_eV": {"r²SCAN": 2.7, "PBEsol": 2.3, "RPBE": 2.45}}, "segregation_energy_eV_negative_if_bound": {"r²SCAN": -0.86, "PBEsol": -0.89, "RPBE": -1.03}, "easiest_top_over_the_lowest_state_in_the_perfect_crystal_eV": {"r²SCAN": 1.84, "PBEsol": 1.41, "RPBE": 1.42}, "easiest_direction_less_the_perfect_crystal_eV": {"r²SCAN": 0.9, "PBEsol": 0.7, "RPBE": 0.89}, "agreement": "The methods agree on the sign. In r²SCAN, PBEsol and RPBE the migration barrier is higher along the interface. They span 0.20 eV, or 22% of the largest.", "with_the_segregation_energy_counted": {"about": "That difference plus the segregation energy is the change in the activation energy of the flux that this defect carries, while it's dilute and in equilibrium with the perfect crystal. A strongly bound one soon fills its sites, and then gains less. Another defect may carry more.", "easiest_direction_less_the_perfect_crystal_eV": {"r²SCAN": 0.04, "PBEsol": -0.19, "RPBE": -0.13}, "agreement": "In PBEsol and RPBE that flux has a lower activation energy along the interface. In r²SCAN the difference is within 0.05 eV of zero. They span 0.23 eV, or 121% of the largest."}, "log10_rates": {"about": "The common logarithm of (kT/h) exp(−E/kT), per second, with that migration barrier as E. The prefactor is assumed, and entropies and correlation are left out, so it may be off by a few powers of ten. It's for a defect that is already there.", "at_100_C": {"easiest direction": {"r²SCAN": -23.6, "PBEsol": -18.2, "RPBE": -20.2, "spread": 5.4}, "perfect crystal": {"r²SCAN": -11.4, "PBEsol": -8.7, "RPBE": -8.0, "spread": 3.4}}, "at_400_C": {"easiest direction": {"r²SCAN": -7.1, "PBEsol": -4.1, "RPBE": -5.2, "spread": 3.0}, "perfect crystal": {"r²SCAN": -0.3, "PBEsol": 1.2, "RPBE": 1.5, "spread": 1.8}}}}, "structures": {"of": "Cl in place of Si, with one Si vacancy, at the interface, relaxed in r²SCAN", "cell_A": [[9.52, 3.2978, 0.0], [-7.616, 6.5957, 0.0], [0.0, 0.0, 25.4852]], "interface_at_z_A": 12.74, "symbols": "Ni Ni Ni Ni Ni Ni Ni N N N N N N N N N N N N Ti Ti Ti Ti Ti Ti Ti Ti Ti Ti Ti Ti Si Si Si Si Si Si Si Si Si Si Si Si Si Si Ni Ni Ni Ni Ni Ni Ni Ni Ni Ni Ni Ni Ni Ni Ni Ni Ni Ni Ni Ni Ni Ni Ni Ni Ni Ni Ni Ni Ti Ti Ti Ti Ti Ti Ti Ti Ti Ti Ti Ti N N N N N N N N N N N N Ti Ti Ti Ti Ti Ti Ti Ti Ti Ti Ti Ti N N N N N N N N N N N N Ti Ti Ti Ti Ti Ti Ti Ti Ti Ti Ti Ti Si Si Si Si Si Si Si Si Si Si Si Si Si Si Si Si Si Si Si Si Si Si Si Si Si Si Si Si Si Si Si Si Si Si Si Si Si Si Si Si Si Si Si Si Si Si Si Si Si Si Si Si Si Si Cl", "lowest_form_A": [[-0.62, 7.78, 24.16], [5.04, 4.51, 23.9], [3.16, 7.72, 24.16], [-0.69, 1.12, 23.9], [-2.49, 4.45, 23.9], [3.16, 1.16, 23.7], [1.22, 4.47, 24.16], [-0.64, 4.45, 20.0], [3.16, 1.16, 19.83], [2.24, 3.92, 19.96], [1.26, 6.66, 20.04], [-1.6, 7.17, 19.96], [5.09, 3.35, 19.92], [4.12, 6.12, 20.0], [7.91, 2.81, 20.0], [-2.55, 2.26, 19.97], [-3.52, 4.99, 19.92], [-6.39, 5.58, 19.96], [0.3, 1.74, 19.92], [-0.97, 2.77, 21.22], [-4.78, 6.15, 20.97], [1.93, 2.24, 20.97], [0.98, 4.98, 21.21], [-1.94, 5.49, 21.11], [4.71, 1.68, 20.97], [3.86, 4.47, 21.11], [-0.06, 7.73, 21.21], [6.62, 3.93, 21.22], [-3.79, 3.37, 21.22], [2.85, 7.26, 21.21], [-0.06, 0.11, 21.11], [1.29, 8.69, 23.22], [-2.55, 2.26, 23.27], [-4.46, 5.4, 23.24], [1.12, 2.34, 23.24], [-0.52, 5.67, 23.22], [5.2, 2.33, 23.24], [3.0, 5.61, 23.22], [6.96, 3.38, 24.75], [5.09, 6.66, 24.75], [-6.36, 6.67, 24.65], [-0.66, 3.34, 24.75], [-2.57, 6.65, 24.65], [3.17, 3.35, 24.65], [1.26, 6.66, 24.87], [1.3, 6.67, 1.72], [6.99, 3.41, 1.62], [5.14, 6.66, 1.61], [-6.31, 6.71, 1.56], [-0.64, 3.35, 1.59], [-2.55, 6.66, 1.56], [3.25, 3.35, 1.55], [3.26, 5.57, 4.71], [1.34, 8.91, 4.69], [-2.45, 2.31, 4.79], [-4.4, 5.58, 4.7], [1.36, 2.34, 4.64], [-0.58, 5.59, 4.72], [5.16, 2.25, 4.75], [5.2, 4.48, 7.75], [3.26, 7.72, 7.82], [-0.47, 1.25, 7.77], [-2.4, 4.57, 7.84], [3.26, 1.25, 7.8], [1.38, 4.55, 7.85], [-0.51, 7.78, 7.85], [7.26, 3.51, 10.79], [5.29, 6.69, 10.69], [-6.11, 6.53, 11.51], [-0.52, 3.52, 11.03], [-2.36, 6.85, 11.09], [3.38, 3.54, 11.0], [1.41, 6.67, 11.07], [-4.81, 6.15, 13.88], [-0.99, 2.81, 13.8], [-1.95, 5.56, 13.78], [4.75, 1.67, 13.88], [1.85, 2.23, 13.67], [0.92, 5.02, 13.71], [-0.02, 7.71, 13.71], [3.78, 4.41, 13.79], [2.77, 7.22, 13.72], [-0.01, 0.05, 13.9], [6.69, 3.87, 13.72], [-3.88, 3.36, 13.7], [-3.2, 6.63, 15.0], [0.61, 3.37, 14.91], [-0.33, 6.08, 14.96], [6.36, 2.24, 14.97], [3.45, 2.78, 14.94], [2.52, 5.56, 14.92], [1.53, 8.28, 14.99], [5.38, 4.99, 14.89], [-5.14, 4.45, 14.93], [1.55, 0.64, 15.0], [-1.3, 1.17, 14.99], [-2.28, 3.9, 14.92], [-3.52, 4.98, 16.18], [0.3, 1.73, 16.19], [-0.66, 4.45, 16.16], [-1.6, 7.19, 16.19], [3.14, 1.18, 16.18], [2.19, 3.91, 16.15], [1.25, 6.64, 16.19], [5.06, 3.37, 16.17], [4.1, 6.11, 16.15], [-6.38, 5.54, 16.2], [7.89, 2.8, 16.2], [-2.58, 2.26, 16.16], [-1.91, 5.53, 17.45], [1.87, 2.28, 17.44], [0.94, 5.0, 17.45], [-0.01, 7.74, 17.46], [4.76, 1.71, 17.44], [3.79, 4.47, 17.43], [2.83, 7.2, 17.46], [6.64, 3.91, 17.46], [-3.84, 3.35, 17.45], [-4.79, 6.09, 17.44], [-0.04, 0.06, 17.46], [-0.98, 2.81, 17.46], [-2.24, 3.91, 18.74], [1.55, 0.6, 18.68], [0.6, 3.38, 18.73], [-0.32, 6.1, 18.76], [-3.18, 6.64, 18.68], [3.48, 2.82, 18.68], [2.52, 5.56, 18.76], [6.36, 2.26, 18.73], [5.37, 5.01, 18.74], [-5.11, 4.43, 18.73], [1.56, 8.29, 18.77], [-1.29, 1.16, 18.74], [3.19, 7.76, 0.91], [-0.62, 1.16, 0.77], [-2.51, 4.47, 0.76], [3.2, 1.17, 0.65], [1.3, 4.48, 0.91], [-0.6, 7.77, 0.92], [5.1, 4.48, 0.76], [1.31, 8.9, 2.38], [-2.5, 2.28, 2.43], [-4.42, 5.58, 2.37], [1.32, 2.3, 2.34], [-0.63, 5.56, 2.38], [5.12, 2.25, 2.39], [3.23, 5.55, 2.38], [5.16, 6.68, 3.96], [-6.28, 6.72, 3.92], [-0.58, 3.39, 3.93], [-2.5, 6.67, 3.92], [3.28, 3.37, 3.9], [1.34, 6.7, 4.0], [7.04, 3.41, 3.96], [3.23, 7.79, 5.52], [-0.5, 1.21, 5.51], [-2.48, 4.53, 5.54], [3.21, 1.19, 5.52], [1.34, 4.52, 5.52], [-0.52, 7.79, 5.54], [5.16, 4.47, 5.48], [-2.38, 2.33, 7.12], [-4.37, 5.62, 7.08], [1.39, 2.39, 6.97], [-0.52, 5.61, 7.08], [5.18, 2.27, 7.11], [3.29, 5.56, 7.06], [1.41, 8.91, 7.07], [5.21, 6.71, 8.47], [-0.49, 3.4, 8.71], [-2.49, 6.79, 8.72], [3.3, 3.41, 8.69], [1.4, 6.7, 8.72], [7.17, 3.45, 8.55], [-0.32, 1.39, 11.73], [-2.34, 4.6, 10.14], [3.3, 1.34, 11.73], [1.43, 4.44, 10.25], [-0.47, 7.86, 10.18], [5.27, 4.51, 10.05], [3.31, 7.8, 10.22], [-2.52, 2.36, 11.7], [-4.07, 5.36, 11.7], [-0.51, 5.68, 11.67], [5.41, 2.63, 11.69], [3.44, 5.71, 11.66], [1.35, 8.84, 11.69], [-6.18, 7.41, 9.33]], "top_of_the_easiest_route_A": [[-0.62, 7.78, 24.16], [5.04, 4.51, 23.9], [3.16, 7.72, 24.16], [-0.69, 1.12, 23.9], [-2.49, 4.45, 23.9], [3.16, 1.16, 23.7], [1.22, 4.47, 24.16], [-0.64, 4.45, 20.0], [3.16, 1.16, 19.83], [2.24, 3.92, 19.96], [1.26, 6.66, 20.04], [-1.6, 7.17, 19.96], [5.09, 3.35, 19.92], [4.12, 6.12, 20.0], [7.91, 2.81, 20.0], [-2.55, 2.26, 19.97], [-3.52, 4.99, 19.92], [-6.39, 5.58, 19.96], [0.3, 1.74, 19.92], [-0.97, 2.77, 21.22], [-4.78, 6.15, 20.97], [1.93, 2.24, 20.97], [0.98, 4.98, 21.21], [-1.94, 5.49, 21.11], [4.71, 1.68, 20.97], [3.86, 4.47, 21.11], [-0.06, 7.73, 21.21], [6.62, 3.93, 21.22], [-3.79, 3.37, 21.22], [2.85, 7.26, 21.21], [-0.06, 0.11, 21.11], [1.29, 8.69, 23.22], [-2.55, 2.26, 23.27], [-4.46, 5.4, 23.24], [1.12, 2.34, 23.24], [-0.52, 5.67, 23.22], [5.2, 2.33, 23.24], [3.0, 5.61, 23.22], [6.96, 3.38, 24.75], [5.09, 6.66, 24.75], [-6.36, 6.67, 24.65], [-0.66, 3.34, 24.75], [-2.57, 6.65, 24.65], [3.17, 3.35, 24.65], [1.26, 6.66, 24.87], [1.25, 6.66, 1.71], [6.95, 3.39, 1.6], [5.08, 6.65, 1.6], [-6.37, 6.71, 1.56], [-0.68, 3.33, 1.6], [-2.6, 6.64, 1.55], [3.19, 3.33, 1.56], [3.15, 5.55, 4.7], [1.24, 8.88, 4.7], [-2.57, 2.26, 4.72], [-4.51, 5.56, 4.67], [1.27, 2.3, 4.72], [-0.68, 5.54, 4.69], [5.07, 2.22, 4.7], [4.99, 4.35, 7.73], [3.06, 7.79, 7.82], [-0.64, 1.18, 7.77], [-2.55, 4.49, 7.71], [3.14, 1.14, 7.8], [1.25, 4.5, 7.86], [-0.65, 7.7, 7.82], [6.97, 3.48, 10.7], [4.95, 6.79, 11.09], [-6.47, 6.72, 11.02], [-0.82, 3.49, 10.8], [-2.4, 7.05, 11.21], [2.85, 3.45, 11.23], [1.21, 6.75, 11.05], [-4.82, 6.16, 13.89], [-0.93, 2.83, 13.74], [-1.92, 5.57, 13.84], [4.73, 1.69, 13.84], [1.92, 2.28, 13.88], [0.99, 5.03, 13.67], [-0.01, 7.69, 13.68], [3.81, 4.44, 13.77], [2.8, 7.2, 13.7], [0.01, 0.08, 13.81], [6.66, 3.86, 13.7], [-3.82, 3.33, 13.82], [-3.2, 6.64, 15.0], [0.63, 3.39, 14.96], [-0.3, 6.1, 14.96], [6.35, 2.24, 14.92], [3.51, 2.82, 15.0], [2.54, 5.57, 14.95], [1.56, 8.3, 14.93], [5.4, 4.97, 14.93], [-5.12, 4.45, 14.95], [1.55, 0.64, 15.01], [-1.28, 1.17, 14.91], [-2.23, 3.9, 14.94], [-3.5, 5.0, 16.21], [0.29, 1.72, 16.19], [-0.64, 4.45, 16.17], [-1.59, 7.21, 16.18], [3.16, 1.16, 16.2], [2.21, 3.92, 16.19], [1.26, 6.66, 16.17], [5.08, 3.37, 16.18], [4.12, 6.11, 16.16], [-6.37, 5.55, 16.19], [7.91, 2.8, 16.15], [-2.54, 2.25, 16.16], [-1.9, 5.54, 17.45], [1.88, 2.28, 17.45], [0.94, 5.02, 17.46], [-0.01, 7.75, 17.45], [4.77, 1.71, 17.44], [3.8, 4.48, 17.45], [2.83, 7.2, 17.46], [6.66, 3.91, 17.46], [-3.82, 3.35, 17.46], [-4.78, 6.09, 17.45], [-0.04, 0.05, 17.45], [-0.97, 2.81, 17.46], [-2.23, 3.9, 18.75], [1.56, 0.61, 18.68], [0.61, 3.38, 18.73], [-0.32, 6.11, 18.76], [-3.17, 6.64, 18.68], [3.48, 2.83, 18.68], [2.52, 5.57, 18.76], [6.36, 2.26, 18.73], [5.38, 5.01, 18.74], [-5.11, 4.43, 18.74], [1.57, 8.3, 18.76], [-1.28, 1.16, 18.74], [3.14, 7.76, 0.91], [-0.66, 1.15, 0.76], [-2.55, 4.46, 0.76], [3.15, 1.16, 0.66], [1.25, 4.47, 0.91], [-0.65, 7.75, 0.91], [5.05, 4.47, 0.76], [1.25, 8.89, 2.38], [-2.56, 2.26, 2.4], [-4.49, 5.56, 2.35], [1.26, 2.28, 2.38], [-0.68, 5.55, 2.37], [5.06, 2.24, 2.36], [3.17, 5.54, 2.38], [5.05, 6.65, 3.94], [-6.38, 6.69, 3.92], [-0.66, 3.34, 3.94], [-2.59, 6.64, 3.9], [3.17, 3.34, 3.92], [1.25, 6.66, 4.0], [6.94, 3.37, 3.94], [3.14, 7.75, 5.53], [-0.64, 1.19, 5.49], [-2.61, 4.47, 5.47], [3.15, 1.13, 5.53], [1.26, 4.49, 5.54], [-0.65, 7.74, 5.5], [5.03, 4.43, 5.48], [-2.61, 2.26, 7.04], [-4.51, 5.52, 7.09], [1.3, 2.29, 7.1], [-0.66, 5.56, 7.04], [5.03, 2.19, 7.07], [3.17, 5.57, 7.11], [1.23, 8.88, 7.05], [-6.3, 6.68, 8.71], [-0.68, 3.38, 8.53], [-2.67, 6.73, 8.84], [3.15, 3.29, 8.84], [1.26, 6.68, 8.69], [6.94, 3.34, 8.49], [-0.66, 1.23, 10.07], [-2.63, 4.43, 9.91], [3.08, 1.23, 11.7], [1.16, 4.54, 10.19], [-0.64, 7.87, 10.14], [5.38, 5.72, 9.33], [3.13, 7.84, 10.18], [-2.59, 2.22, 11.66], [0.83, 2.32, 11.7], [-0.65, 5.64, 11.64], [5.04, 2.88, 11.64], [3.11, 5.62, 11.64], [1.16, 8.96, 11.64], [-3.69, 5.08, 12.25]]}, "run_times": ["search for forms and paths on the learned potential PET-MAD (188 atoms): 11,403 s on 16 vCPUs (AMD EPYC).", "r²SCAN relaxations of forms, paths and saddles in the DFT code, 25 runs (188 atoms): 23 to 221 s each on one H100.", "force constants on the learned potential PET-MAD, from which DFT's optimiser starts, 19 runs (188 atoms): 64 to 483 s each on 8 vCPUs (AMD EPYC, Intel Xeon).", "search for forms and paths on the learned potential PET-MAD, 19 runs (95 to 188 atoms): 3 to 2,063 s each on 8 vCPUs (AMD EPYC, Intel Xeon).", "r²SCAN single point, with a search for lower electronic states, in the DFT code, 9 runs (188 atoms): 61 to 82 s each on one H100.", "PBEsol stresses of the perfect crystal, for its lattice, in the DFT code (3 atoms): 6 s on 16 vCPUs (AMD EPYC).", "PBEsol single point, with a search for lower electronic states, in the DFT code, 3 runs (188 atoms): 27 to 49 s each on one H100.", "RPBE stresses of the perfect crystal, for its lattice, in the DFT code (3 atoms): 6 s on 16 vCPUs (AMD EPYC).", "RPBE single point, with a search for lower electronic states, in the DFT code, 3 runs (188 atoms): 32 to 38 s each on one H100.", "r²SCAN single point, with a search for lower electronic states, in the DFT code (189 atoms): 58 s on one H200.", "PBEsol single point, with a search for lower electronic states, in the DFT code (189 atoms): 30 s on one H200.", "RPBE single point, with a search for lower electronic states, in the DFT code (189 atoms): 34 s on one H200.", "r²SCAN relaxations of forms, paths and saddles in the DFT code, 7 runs (95 atoms): 63 to 552 s each on 8 vCPUs (AMD EPYC 9755, Intel Xeon, Intel Xeon 6975P-C).", "r²SCAN single point, with a search for lower electronic states, in the DFT code, 5 runs (95 to 96 atoms): 487 to 981 s each on 8 vCPUs (AMD EPYC, AMD EPYC 9755).", "PBEsol single point, with a search for lower electronic states, in the DFT code, 3 runs (95 to 96 atoms): 242 to 284 s each on 8 vCPUs (AMD EPYC, AMD EPYC 9755).", "RPBE single point, with a search for lower electronic states, in the DFT code, 3 runs (95 to 96 atoms): 270 to 330 s each on 8 vCPUs (AMD EPYC, AMD EPYC 9755)."]}